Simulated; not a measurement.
{"material": "F-43m CdTe(100) on R-3m AgScO₂(01-12)", "family": "junctions of semiconductors and insulators", "design": {"substrate": "AgScO2", "film": "CdTe", "fit": 1}, "method": "One abrupt interface between two stoichiometric slabs in vacuum, at 0 K, with the film strained to the substrate. Indices are on the axes of each space group's standard setting. Each crystal was relaxed beforehand in r²SCAN+rVV10 in VASP. The learned potential PET-MAD ranked its faces and endings, and with D3 chose the arrangement, and but for magnetic metals and some other magnets set the film's thinning and inner displacements and each slab's far face, which DFT holds as they are. r²SCAN+rVV10 in our DFT code (PAW, 480 eV, dipole correction) relaxed up to 6 Å on each side of the interface, and the same atoms of each slab alone, for up to three pairs of endings. The values are those of the pair with the highest work of separation less the cost of its two cuts, which is the potential's less what the bare slabs gain in DFT. Band edges are those of the unstrained bulk crystals in HSE06, plus any spin–orbit shift from r²SCAN in VASP, lined up by the atoms' potentials in each slab's middle, and followed to the interface along any field there.", "check_against_measurements": {"summary": "The valence offsets were compared with published measurements on 103 pairs, whatever face was measured, and the conduction offsets on 40, many of them derived from measured gaps. They were 0.91 and 0.93 eV off (root mean square). Half of the valence offsets were within 0.38 eV, but 19 missed by over 1 eV, and the worst by 3.9 eV. Sorted afterwards, those with a face that is said to be made neutral by a partly filled plane, or with a warning of a field, did no better than predicting no change, and those with a gap of over 6 eV were about 1.2 eV off. The work and the dipole are unchecked. About a fifth of the library was added after this comparison: most of its magnets, ordered alloys and semimetals, every crystal of over 24 atoms, and those with Pr, Nd or a noble gas.", "properties": {"valence offset": {"bar": "missed, with a mean error in a change of 0.92 eV, against a bar of 0.35 and 1.76 for predicting no change", "least_change_taken_as_resolved": "0.95 eV"}, "conduction offset": {"bar": "missed, with a mean error in a change of 0.70 eV, against a bar of 0.35 and 1.42 for predicting no change", "least_change_taken_as_resolved": "0.95 eV"}}}, "known_limit": "Our DFT code often warns that a k-mesh, which is shifted off Γ, lacks the crystal's symmetry. For 107 bulk crystals with that warning, the HSE06 gaps were within 0.1 eV of VASP's. Its effect on the slabs is untested.", "warnings": ["Nothing tests how far the two crystals would react in time, or whether this interface could be grown. Other faces, endings or oxygen contents can give very different values."], "caution": "Some of these results are doubtful; see the notes after them.", "substrate": {"formula": "AgScO2", "space_group": "R-3m", "lattice_lengths_A": [3.199, 3.199, 18.572], "face": "(01-12)", "cells_in_the_ending": 1, "outer_planes_before_relaxing": "O, AgSc at 0.6 Å, O at 1.2 Å, O at 2.7 Å", "on_the_relaxed_bare_face": "each element's outermost atom lies at a depth of 0.0 Å for O, 0.6 Å for Sc and 0.6 Å for Ag", "hse06_gap_eV": 3.52, "r2scan_rvv10_gap_without_spin_orbit_coupling_eV": 2.52, "spin_orbit_coupling_included": true, "bare_ionisation_energy_eV": 6.1, "bare_electron_affinity_eV": 2.58}, "film": {"formula": "CdTe", "space_group": "F-43m", "lattice_lengths_A": [6.527, 6.527, 6.527], "face": "(100)", "cells_in_the_ending": 2, "outer_planes_before_relaxing": "Cd, Te₂ at 1.6 Å", "on_the_relaxed_bare_face": "each element's outermost atom lies at a depth of 0.0 Å for Cd and 0.0 Å for Te", "note": "The lattice lengths are the unstrained crystal's, and the bare levels the strained film's.", "hse06_gap_eV": 1.29, "r2scan_rvv10_gap_without_spin_orbit_coupling_eV": 1.17, "spin_orbit_coupling_included": true, "bare_ionisation_energy_eV": 5.25, "bare_electron_affinity_eV": 3.95}, "fit": "2 cells of CdTe(100) on 2 of AgScO₂(01-12), with [001] along [2-1-10], in 41.3 Å² and 84 atoms; the film is strained by −1.0% and −2.0% in the plane and +2.3% along its normal", "values": {"valence_offset_eV": 1.48, "conduction_offset_eV": -0.75, "work_of_separation_J_per_m2": 0.64, "shortest_distance_across_A": 2.26, "interface_dipole_eV": 0.63, "alignment": "straddling (type I), with the lower conduction edge in CdTe and the higher valence edge in CdTe"}, "standard_errors": {}, "definitions": {"valence_offset_eV": "The film's valence edge less the substrate's.", "conduction_offset_eV": "The film's conduction edge less the substrate's.", "work_of_separation_J_per_m2": "The energy to part the interface into two relaxed slabs, with the film still strained.", "shortest_distance_across_A": "The shortest distance between an atom of the substrate and one of the film.", "interface_dipole_eV": "How far joining raises the film's levels against the substrate's, from where a common vacuum level puts them."}, "search": ["the learned potential PET-MAD, with D3's dispersion, relaxed 32 placings of 2 pairs of endings, and has a work of separation of 0.66 J/m² for this one", "AgScO₂ ends, before relaxing and in one cell of its face, in O, AgSc at 0.6 Å, O at 1.2 Å, O at 2.7 Å", "CdTe(100) is made neutral by a partly filled outer plane, and ends, before relaxing and in 2 cells of its face, in Cd, Te₂ at 1.6 Å"], "other_endings": ["in the same DFT with CdTe ending in Te, Cd₂ at 1.6 Å, which ranks 0.38 J/m² behind: valence offset +1.07 eV, conduction offset −1.17 eV, dipole +1.21 eV and work of separation 0.51 J/m², with a bare ionisation energy of 6.24 eV for CdTe and Cd–O nearest across (its joined cell's furthest atom, of Cd, moved 1.04 Å)"], "bonding": "shortest distance across 2.26 Å (Cd–O, the film's atom first); contacts within 1.17 times their covalent radii and 0.7 Å of both atoms' shortest: Cd–O 2.4 per nm² at 2.26 Å, Te–Sc 2.4 per nm² at 3.28 Å", "structure": {"cell_A": [[6.399, 0.0, 0.0], [0.0, 6.46, 0.0], [0.0, 0.0, 53.76]], "symbols": "O Ag Sc O O Ag Sc O O Ag Sc O O Ag Sc O O Ag Sc O O Ag Sc O O Ag Sc O O Ag Sc O O Ag Sc O O Ag Sc O O Ag Sc O O Ag Sc O O Ag Sc O O Ag Sc O Cd Te Te Cd Cd Te Te Cd Cd Te Te Cd Cd Te Te Cd Cd Te Te Cd Cd Te Te Cd Cd Te Te Cd", "substrate_atoms": 56, "positions_from_the_learned_potential_A": [[3.2, 3.62, 7.08], [3.2, 1.65, 7.66], [1.6, 4.68, 7.67], [3.2, 6.08, 8.11], [1.6, 4.47, 9.69], [1.6, 2.49, 10.27], [3.2, 5.76, 10.19], [1.6, 0.5, 10.8], [3.2, 5.27, 12.26], [3.2, 3.29, 12.85], [1.6, 0.06, 12.85], [3.2, 1.31, 13.44], [1.6, 6.06, 14.92], [1.6, 4.08, 15.51], [3.2, 0.85, 15.51], [1.6, 2.1, 16.1], [0.0, 0.4, 17.57], [3.2, 4.88, 18.16], [1.6, 1.65, 18.16], [3.2, 2.9, 18.75], [1.6, 1.22, 20.22], [1.59, 5.69, 20.75], [3.21, 2.44, 20.82], [1.6, 3.71, 21.33], [0.01, 2.08, 22.9], [0.03, 0.07, 23.45], [1.57, 3.43, 23.32], [3.18, 4.55, 23.96], [6.4, 3.62, 7.08], [6.4, 1.65, 7.66], [4.8, 4.68, 7.67], [0.0, 6.08, 8.11], [4.8, 4.47, 9.69], [4.8, 2.49, 10.27], [6.4, 5.76, 10.19], [4.8, 0.5, 10.8], [6.4, 5.27, 12.26], [6.4, 3.29, 12.85], [4.8, 0.06, 12.85], [6.4, 1.31, 13.44], [4.8, 6.06, 14.92], [4.8, 4.08, 15.51], [6.4, 0.85, 15.51], [4.8, 2.1, 16.1], [3.2, 0.4, 17.57], [6.4, 4.88, 18.16], [4.8, 1.65, 18.16], [6.4, 2.9, 18.75], [4.8, 1.21, 20.22], [4.81, 5.68, 20.78], [6.39, 2.43, 20.81], [4.8, 3.7, 21.38], [3.19, 2.1, 22.9], [3.18, 0.07, 23.3], [4.83, 3.4, 23.42], [0.01, 4.53, 23.91], [6.36, 4.99, 46.68], [1.81, 0.38, 46.63], [4.51, 3.12, 46.63], [6.36, 1.75, 44.92], [3.16, 4.98, 44.92], [1.55, 3.36, 43.24], [4.77, 0.12, 43.24], [6.37, 4.98, 41.57], [3.17, 1.75, 41.57], [1.57, 0.13, 39.91], [4.77, 3.36, 39.91], [6.37, 1.75, 38.24], [3.17, 4.98, 38.24], [1.57, 3.36, 36.57], [4.77, 0.13, 36.57], [6.37, 4.98, 34.9], [3.17, 1.75, 34.9], [1.57, 0.13, 33.23], [4.77, 3.36, 33.23], [6.37, 1.75, 31.56], [3.17, 4.98, 31.56], [1.55, 3.4, 29.92], [4.78, 0.1, 29.91], [0.01, 5.02, 28.16], [3.13, 1.73, 28.3], [1.38, 0.41, 26.51], [5.04, 3.02, 26.65], [3.24, 4.97, 26.17]], "relaxed_positions_A": [[3.2, 3.62, 7.08], [3.2, 1.65, 7.66], [1.6, 4.68, 7.67], [3.2, 6.08, 8.11], [1.6, 4.47, 9.69], [1.6, 2.49, 10.27], [3.2, 5.76, 10.19], [1.6, 0.5, 10.8], [3.2, 5.27, 12.26], [3.2, 3.29, 12.85], [1.6, 0.06, 12.85], [3.2, 1.31, 13.44], [1.6, 6.06, 14.92], [1.6, 4.08, 15.51], [3.2, 0.85, 15.51], [1.6, 2.1, 16.1], [0.0, 0.4, 17.57], [3.2, 4.88, 18.16], [1.6, 1.65, 18.16], [3.2, 2.9, 18.75], [1.6, 1.2, 20.22], [1.59, 5.68, 20.77], [3.21, 2.42, 20.82], [1.6, 3.69, 21.34], [0.0, 2.05, 22.89], [0.02, 0.04, 23.39], [1.57, 3.4, 23.33], [3.18, 4.52, 23.96], [6.4, 3.62, 7.08], [6.4, 1.65, 7.66], [4.8, 4.68, 7.67], [0.0, 6.08, 8.11], [4.8, 4.47, 9.69], [4.8, 2.49, 10.27], [6.4, 5.76, 10.19], [4.8, 0.5, 10.8], [6.4, 5.27, 12.26], [6.4, 3.29, 12.85], [4.8, 0.06, 12.85], [6.4, 1.31, 13.44], [4.8, 6.06, 14.92], [4.8, 4.08, 15.51], [6.4, 0.85, 15.51], [4.8, 2.1, 16.1], [3.2, 0.4, 17.57], [6.4, 4.88, 18.16], [4.8, 1.65, 18.16], [6.4, 2.9, 18.75], [4.8, 1.19, 20.22], [4.81, 5.67, 20.79], [6.39, 2.41, 20.81], [4.8, 3.68, 21.38], [3.19, 2.07, 22.89], [3.18, 0.04, 23.3], [4.82, 3.37, 23.42], [0.01, 4.51, 23.88], [6.38, 4.97, 46.72], [1.84, 0.37, 46.67], [4.53, 3.1, 46.67], [6.38, 1.73, 44.97], [3.18, 4.96, 44.96], [1.58, 3.35, 43.28], [4.79, 0.11, 43.28], [6.39, 4.96, 41.62], [3.19, 1.73, 41.62], [1.59, 0.12, 39.95], [4.79, 3.35, 39.95], [6.39, 1.73, 38.28], [3.19, 4.96, 38.28], [1.59, 3.35, 36.61], [4.79, 0.12, 36.61], [6.39, 4.96, 34.94], [3.19, 1.73, 34.94], [1.59, 0.12, 33.27], [4.79, 3.35, 33.27], [6.39, 1.73, 31.6], [3.19, 4.96, 31.6], [1.57, 3.4, 29.95], [4.79, 0.09, 29.94], [0.02, 5.01, 28.2], [3.14, 1.72, 28.34], [1.4, 0.41, 26.53], [5.05, 3.01, 26.67], [3.27, 4.98, 26.17]], "largest_force_eV_per_A": 0.042}, "notes_on_the_results": {"warnings": ["CdTe's bare levels, and so the dipole, are those of its partly filled plane, and may be far from a real surface's. So may the line-up, where the crystals hardly bond.", "The joined cell has rearranged, moving an atom of Cd in CdTe by 1.2 Å, and another search could end elsewhere.", "Alone, the slab of CdTe has rearranged, moving an atom of Cd by 1.6 Å, much as in the joined cell. Its bare levels are that slab's, and the work is measured against it."]}, "run_times": ["structure search with the learned potential PET-MAD and D3 (84 atoms): 158 s on 16 vCPUs (AMD EPYC).", "r²SCAN+rVV10 potentials and edges of a bulk crystal in our DFT code, 2 runs (2 to 4 atoms): 4 to 5 s each on 16 vCPUs (AMD EPYC).", "HSE06 band edges of a bulk crystal in our DFT code, 2 runs (2 to 4 atoms): 9 s each on 16 vCPUs (AMD EPYC).", "r²SCAN+rVV10 relaxation of a slab in our DFT code, 5 runs (28 to 84 atoms): 41 to 855 s each on 16 vCPUs (AMD EPYC, Intel Xeon).", "r²SCAN+rVV10 single point of a slab in our DFT code, 5 runs (28 to 84 atoms): 35 to 259 s each on 16 vCPUs (AMD EPYC, Intel Xeon)."]}